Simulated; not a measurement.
{"formula": "ScNb4Mn5", "space_group": "P4/mmm", "property": "magnetocrystalline anisotropy and orbital moments", "method": {"name": "r²SCAN with spin–orbit coupling, in the projected form, by second variation, summed by tetrahedra", "program": "dft", "known_error": "On 20 ferromagnetic metals in our tests, given their measured structures and orders, it had the measured easy direction for 16 and the anisotropy constant within a factor of two for 10, but another order can reverse its sign. r²SCAN has no unique form for spins that can tilt. On 60 random magnets with small cells, in the DFT code but with smearing, older PAW data and coarser k-meshes, the spin–orbit part in its multicollinear form, which we trust less, differed from the projected form's by a median of 21%, and had the other sign for 6. In the projected form, second variation came within 10% of self-consistent runs for 56 of the 58 of those that had both."}, "notes": ["The anisotropy is for 0 K, and includes the dipolar energy. We haven't tested the orbital moments against measurements.", "An element's sites are numbered as they come in the structure.", "The remaining notes are on the crystal's structure and ground state.", "r²SCAN can give a metal moments that are too large, or that the real one lacks, and can choose the wrong order.", "r²SCAN's large moments on Mn made several metals' volumes over 5% too large in our tests."], "structure": {"cell": {"a": 3.065, "c": 16.449}, "sites": [["Sc", "1a", 0, 0, 0], ["Nb", "2g", 0, 0, 0.2227], ["Nb", "2g", 0, 0, 0.4078], ["Mn", "1d", 0.5, 0.5, 0.5], ["Mn", "2h", 0.5, 0.5, 0.1218], ["Mn", "2h", 0.5, 0.5, 0.3141]], "relaxed_in": "r²SCAN", "starting_structure": "a guess, made by putting other elements into a known structure and scaling its cell"}, "values": {"anisotropy_constant_MJ_per_m3": -0.5, "anisotropy_energy_meV_per_magnetic_atom": -0.24, "easy_plane_at_right_angles_to": "c", "direction_is_clear_of_the_k_point_error": true, "field_that_turns_it_out_of_the_plane_T": 3.3, "spin_magnetisation_T": 0.39, "orbital_moments_μB": {"spins along c": {"Sc": 0.004, "Nb1": -0.01, "Nb2": -0.003, "Mn2": 0.009, "Mn3": 0.004}, "spins along a": {"Sc": 0.005, "Nb1": -0.011, "Nb2": -0.003, "Mn2": 0.01, "Mn3": 0.004}}}, "ground_state": {"method": "r²SCAN", "program": "dft", "energy_above_hull_meV_per_atom": 104, "magnetic_order": "ferromagnetic"}, "notes_on_the_results": {"notes": ["Spin–orbit coupling is added to the collinear state by second variation. In r²SCAN the spin moments within atomic spheres are Sc −0.50, Nb1 −0.41, Nb2 −0.04, Mn1 0.13, Mn2 3.42, Mn3 0.14 μB. The magnetic atoms are taken to be those of Mn2.", "The spins lie in the plane at right angles to c. Along c they cost 0.243 meV per magnetic atom more, so K = −0.50 MJ/m³, to within about 0.04 from the k-points and how they are summed.", "In meV per magnetic atom, the energy along a less that along c is made of −0.150 from spin–orbit coupling in second variation with smearing, −0.007 from removing the smearing and −0.086 from the dipolar fields between the atoms (without a sample's shape). Half the change in each element's spin–orbit energy is Sc +0.010, Nb −0.137, Mn −0.029. That splits what two elements cause together equally between them, and would add up to the first part if second order were exact.", "Orbital moments are means over a site's atoms, projected on orthogonalised (Löwdin) atomic orbitals, in second variation, and positive where parallel to the atom's spin.", "As a magnet it has no easy axis, and so no magnetic hardness.", "The dipolar part is summed over the spin density of the run without spin–orbit coupling. It leaves out each atom's field on itself, taking an atom to be all the points that lie nearest to it. With touching spheres as the atoms, it would be −0.085 meV per magnetic atom, in place of −0.086.", "In its projected form, r²SCAN sees the spin density only along the direction that is being tested, so a tilt of the spins away from that direction has no exchange field.", "The finest k-mesh has 2,304 points. The directions' energies are summed on it by tetrahedra, which have no smearing but converge more slowly with the k-mesh. The density, the spin and orbital moments and the elements' shares have a Gaussian smearing of 0.1 eV. The PAW data and the cutoff, of 528 eV, are the defaults of the DFT code."]}, "run_times": {"this_property": ["r²SCAN single point (10 atoms, 288 k-points, spin-polarised): 22 s on 4 vCPUs (Intel Xeon).", "NumPy and SciPy, dipolar sum over the spin density: 5 s on 4 vCPUs (Intel Xeon).", "r²SCAN single point with force-theorem magnetic anisotropy, continued from the converged state (10 atoms, 288 k-points, 2,304-point k-mesh for the non-self-consistent bands, spin-polarised): 2.9 min on 4 vCPUs (Intel Xeon).", "Together these used 14 vCPU-minutes."]}}